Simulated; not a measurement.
{"what": "the Hf 4f XPS line, atom by atom", "series": ["the Hf 4f line in this stack, by the atom's bonds and depth, with typical atoms of the commonest and the most unlike bondings"], "stack": "amorphous HfO₂ on amorphous In₃GaZn₂O₈", "model": "The clean cell has 260 atoms and is 11.0 × 11.0 Å in the plane. It repeats 14 Å of amorphous In₃GaZn₂O₈ and 12 Å of amorphous HfO₂, with no vacuum. The periodic stack has 14 Å of amorphous In₃GaZn₂O₈ and 12 Å of amorphous HfO₂, with two abrupt interfaces and no hydrogen. Both glasses were melted and quenched together, with walls to keep their cations from mixing, on the learned potential NEP89, and then annealed on the learned potential PET-MAD, while a restraint kept the layers from polarising along the normal. This one was chosen from 8 that r²SCAN relaxed, by their energies, gaps, built-in fields and odd coordinations. It was quenched as InGaZnO₄, and In then replaced half of the Ga, evenly in depth and on the sites with more neighbours. r²SCAN aged it by keeping whichever of 812 local disturbances lowered it, and relaxed its atoms and its period at a fixed area. The glass rearranged on that replacement, with atoms moving by up to 2.3 Å, so a site may have other neighbours than in the InGaZnO₄ stack. The disorder of so small a cell leaves a built-in field of about 0.4 V/nm in the amorphous In₃GaZn₂O₈, in r²SCAN. It is one model of many possible local structures.", "method": "XPS binding energies by ΔSCF in VASP 6.6.1, with plane waves to 420 eV and PAW potentials, in the screened hybrid HSE06, the meta-GGA r²SCAN and the GGA PBEsol, each self-consistent. A binding energy is the total energy with one core electron taken from one atom, less the ground state's, with the atoms held. The valence electrons relax about the hole. The hole is spherical and has no spin, and the other core electrons are frozen, so there are no multiplets, spin–orbit splittings, satellites or widths. The structures were relaxed beforehand in our DFT code's HSE06. The runs have the one k-point (¼, ¼, ¼). The electron leaves the cell, and the hole's periodic images are removed by this study's own solution of Komsa and Pasquarello's model, with the layers' calculated optical permittivities. That leaves a lone hole at its nearest interface, with the thick layer on each side going on for ever, and with any layer of under 8.5 Å between them as it is. No layer has free carriers. The PAW files are Ga_d, Hf_sv_GW, In_d, O and Zn. VASP's warning from BRMIX comes once, as a charged cell's run starts from neutral atoms' densities, and is harmless there. Where mixing didn't settle, a run went on by direct minimisation, and any error from FEXCP is that first try's.", "known_errors": "Against measurements, this study's HSE06 values (r²SCAN's at metals) were off on average by 0.32 eV (28.4%) in 55 shifts of atoms at interfaces or defects (with the right sign in 50 of the 51 of 0.3 eV or more), 0.33 eV (12.1%) in 16 shifts between layers (with the right sign in 16 of the 16 of 0.3 eV or more) and 0.42 eV (42% of a typical shift of 1 eV) in 38 lines counted from another element's or from a metal's Fermi level. Our marks are 25% with nine right signs in ten for each of the first two groups, and 0.5 eV for the third. By those, the first misses. Without GeO₂'s values, whose miss led us to change Ge's PAW file, the first group was 0.29 eV (26.6%) off, and the first misses. 49 more measured values have no calculated one. A measured peak's assignment to a bonding is itself often inferred, and some were measured on another shell, as Ga's and Ge's 3d. As a test of the frozen core, HSE06's shifts between gas molecules were set against all-electron ΔSCF in PySCF: Hf 4f was, on average over 3 shifts, 0.29 eV (21%) too large. In r²SCAN, a cell of twice the area moved six shifts in three clean stacks by up to 0.04 eV (4% of a shift of 1 eV), and a 4 × 4 mesh of k-points by up to 0.01. A shift between two layers includes this model's interface dipole. Its error can only be judged from the band offsets, which have the functional's own error too.", "conventions": "A shift is positive where the binding energy is higher, and counts from a layer's mean line in the clean stack: Hf 4f from that of the amorphous HfO₂. A mean line is that of the layer's regular inner atoms, with their mean initial state and the mean screening of up to three of them. A shift's initial-state part is that of the core's Kohn–Sham level in the ground state, and its final-state part is the rest, which comes from how the hole is screened. Where both layers have an element, each atom's shift counts from the layer in which it lies. No shift between the two layers is given, since this model's interface dipole is probably far from a real stack's. Each binding energy is calculated as a difference from the same line in a gas. A shift uses no measured value. The valence edge of amorphous In₃GaZn₂O₈ is its bulk's, at the layer's middle in the clean stack, in each functional's own bands, and a crystal's includes spin–orbit coupling. Its distance from this cell's last filled level is our DFT code's, with r²SCAN's for PBEsol. A measurement from the Fermi level is higher by that level's height over the edge. An IAO charge is an atom's charge in our DFT code's intrinsic atomic orbitals, in HSE06, without the hole. Atoms keep their numbers in the clean stack. A depth counts from the plane that divides two layers, which an interface's own atoms can lie on either side of. Interface 1 is amorphous In₃GaZn₂O₈ under amorphous HfO₂. Interface 2 is amorphous In₃GaZn₂O₈ over amorphous HfO₂.", "mean_lines": [{"line": "Hf 4f", "layer": "amorphous HfO₂", "inner_atoms": 20, "of_which_a_hole_counts_in_the_mean": 3, "shift_eV": "the zero", "standard_deviation_of_their_initial_state_shifts_in_PBEsol_eV": 0.27, "slope_of_the_layer's_initial_state_shifts_along_z_in_PBEsol_eV_per_nm": 0.06, "part of the line that is screening by the other layers, in the continuum model, eV": 0.0}], "atoms_with_a_hole": [{"atom": "Hf161", "place": "0.1 Å into the amorphous In₃GaZn₂O₈ from interface 1", "bonds_angstrom": {"O76": 2.016, "O72": 2.082, "O210": 2.096, "O229": 2.136, "O213": 2.19, "O104": 2.25}, "iao_charge": 1.62, "Hf 4f shift, eV": {"HSE06": 0.47, "r²SCAN": 0.42, "PBEsol": 0.41}, "parts_of_PBEsol's_shift_eV": {"initial_state": 0.47, "final_state": -0.06}}, {"atom": "Hf144", "place": "0.1 Å into the amorphous HfO₂ from interface 1", "bonds_angstrom": {"O237": 1.996, "O113": 2.029, "O91": 2.116, "O128": 2.122, "O193": 2.146, "O212": 2.235}, "iao_charge": 1.52, "Hf 4f shift, eV": {"HSE06": -0.14, "r²SCAN": -0.15, "PBEsol": -0.17}, "parts_of_PBEsol's_shift_eV": {"initial_state": -0.15, "final_state": -0.02}}, {"atom": "Hf178", "place": "2.2 Å into the amorphous HfO₂ from interface 1", "bonds_angstrom": {"O242": 2.009, "O88": 2.047, "O137": 2.063, "O113": 2.148, "O193": 2.224, "O97": 2.228, "O252": 2.534, "O117": 2.799}, "iao_charge": 1.48, "Hf 4f shift, eV": {"HSE06": -0.42, "r²SCAN": -0.42, "PBEsol": -0.42}, "parts_of_PBEsol's_shift_eV": {"initial_state": -0.38, "final_state": -0.04}}, {"atom": "Hf163", "place": "5.2 Å into the amorphous HfO₂ from interface 1", "bonds_angstrom": {"O202": 2.036, "O88": 2.107, "O252": 2.152, "O194": 2.16, "O223": 2.172, "O97": 2.176, "O127": 2.293, "O232": 2.425}, "iao_charge": 1.49, "Hf 4f shift, eV": {"HSE06": -0.38, "r²SCAN": -0.35, "PBEsol": -0.35}, "parts_of_PBEsol's_shift_eV": {"initial_state": -0.33, "final_state": -0.02}}, {"atom": "Hf160", "place": "5.8 Å into the amorphous HfO₂ from interface 1", "bonds_angstrom": {"O243": 2.048, "O226": 2.06, "O217": 2.078, "O241": 2.127, "O246": 2.145, "O214": 2.256, "O232": 2.369}, "iao_charge": 1.53, "Hf 4f shift, eV": {"HSE06": 0.18, "r²SCAN": 0.17, "PBEsol": 0.16}, "parts_of_PBEsol's_shift_eV": {"initial_state": 0.17, "final_state": -0.01}}, {"atom": "Hf153", "place": "5.5 Å into the amorphous HfO₂ from interface 2", "bonds_angstrom": {"O202": 1.975, "O135": 2.026, "O71": 2.054, "O248": 2.077, "O127": 2.19, "O184": 2.22}, "iao_charge": 1.54, "Hf 4f shift, eV": {"HSE06": 0.02, "r²SCAN": 0.01, "PBEsol": 0.01}, "parts_of_PBEsol's_shift_eV": {"initial_state": -0.02, "final_state": 0.03}}, {"atom": "Hf142", "place": "4.0 Å into the amorphous HfO₂ from interface 2", "bonds_angstrom": {"O87": 1.917, "O135": 2.002, "O200": 2.023, "O189": 2.047, "O106": 2.144}, "iao_charge": 1.54, "Hf 4f shift, eV": {"HSE06": -0.22, "r²SCAN": -0.22, "PBEsol": -0.2}, "parts_of_PBEsol's_shift_eV": {"initial_state": -0.32, "final_state": 0.12}}, {"atom": "Hf150", "place": "1.4 Å into the amorphous HfO₂ from interface 2", "bonds_angstrom": {"O100": 2.046, "O61": 2.093, "O258": 2.108, "O74": 2.148, "O108": 2.157, "O225": 2.208, "O207": 2.37}, "iao_charge": 1.57, "Hf 4f shift, eV": {"HSE06": 0.22, "r²SCAN": 0.21, "PBEsol": 0.17}, "parts_of_PBEsol's_shift_eV": {"initial_state": 0.17, "final_state": 0.0}}], "agreement_of_the_functionals_on_those_shifts": {"margin": 0.1, "all methods": {"on_each_atom's_sign": {"agree": 7, "disagree": 0, "too_close_to_tell": 1}, "on_each_pair's_order": {"agree": 25, "disagree": 0, "too_close_to_tell": 3}}, "r²SCAN against HSE06": {"on_each_atom's_sign": {"agree": 7, "disagree": 0, "too_close_to_tell": 1}, "on_each_pair's_order": {"agree": 25, "disagree": 0, "too_close_to_tell": 3}, "mean_difference": -0.0075, "mean_absolute_difference_as_percent_of_the_mean_size": 5.9, "mean_absolute_difference_in_changes_between_atoms_as_percent_of_their_mean_size": 6.0}, "PBEsol against HSE06": {"on_each_atom's_sign": {"agree": 7, "disagree": 0, "too_close_to_tell": 1}, "on_each_pair's_order": {"agree": 25, "disagree": 0, "too_close_to_tell": 3}, "mean_difference": -0.015, "mean_absolute_difference_as_percent_of_the_mean_size": 10.7, "mean_absolute_difference_in_changes_between_atoms_as_percent_of_their_mean_size": 10.2}}, "PBEsol's initial-state shifts of all the Hf atoms, with no hole": [{"layer": "amorphous HfO₂", "bonded_to": "five O", "atoms": 1, "mean_eV": -0.32}, {"layer": "amorphous HfO₂", "bonded_to": "six O", "atoms": 19, "mean_eV": -0.05, "range_eV": [-0.46, 0.47]}, {"layer": "amorphous HfO₂", "bonded_to": "seven O", "atoms": 16, "mean_eV": 0.11, "range_eV": [-0.47, 0.44]}, {"layer": "amorphous HfO₂", "bonded_to": "eight O", "atoms": 4, "mean_eV": -0.01, "range_eV": [-0.38, 0.48]}], "median minutes for one hole on 32 CPUs, with each functional starting from the last one's orbitals": {"PBEsol": 11.7, "r²SCAN": 9.3, "HSE06": 96.8}, "run_times": ["single points of the ground state in VASP, in PBEsol, then r²SCAN, then HSE06 (260 atoms): 9,295 s on 32 vCPUs (AMD EPYC).", "single points with a core hole in VASP, in PBEsol, then r²SCAN, then HSE06, 8 runs (260 atoms): 5,736 to 11,030 s each on 32 vCPUs (AMD EPYC, Intel Xeon)."]}